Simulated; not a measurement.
{"material": "C2/m NbTe₂(20-1) on P6₃mc ZnS(10-10) [4H polytype]", "family": "metals on semiconductors and insulators", "design": {"substrate": "ZnS P6_3mc", "film": "NbTe2", "fit": 1}, "method": "One abrupt interface between two stoichiometric slabs in vacuum, at 0 K, with the film strained to the substrate. Indices are on the axes of each space group's standard setting. Each crystal was relaxed beforehand in r²SCAN+rVV10 in VASP. The learned potential PET-MAD ranked its faces and endings, and with D3 chose the arrangement, and but for magnetic metals and some other magnets set the film's thinning and inner displacements and each slab's far face, which DFT holds as they are. r²SCAN+rVV10 in our DFT code (PAW, 480 eV, dipole correction) relaxed up to 6 Å on each side of the interface, and the same atoms of each slab alone, for up to three pairs of endings. The values are those of the pair with the highest work of separation less the cost of its two cuts, which is the potential's less what the bare slabs gain in DFT. Band edges are those of the unstrained bulk crystals in HSE06, plus any spin–orbit shift from r²SCAN in VASP, lined up by the atoms' potentials in each slab's middle, and followed to the interface along any field there.", "check_against_measurements": {"summary": "The barriers were compared with published measurements on 249 pairs, whatever face was measured and with a pair's two barriers related by its measured gap, and were 0.45 eV off for electrons and 0.53 for holes (root mean square), with the largest misses on wide gaps. Their differences between two substrates under one metal beat predicting none, though for electrons only narrowly without the gaps of over 5 eV, but those between two metals on one substrate didn't: they were 0.44 eV off against 0.38, though 70% of those measured at 0.2 eV or more had the right sign. The works were compared with those of 62 pairs, mostly from liquid drops on ceramics or glass and then raised by 28% (the median by which the solid metals' calculated surface energies exceed their liquids' measured surface tensions), and were 0.76 J/m² too high on average, most of all on nitrides, SiC and diamond, and their differences were worse than predicting none (1.04 against 0.54 J/m²). The dipole is unchecked. Where two metals' barriers were calculated to differ by 0.65 eV or more, the measured difference was typically a third of that, so a ranking of metals is the calculation's, and may not hold in real contacts. The 25 electron barriers that were calculated at 0.6 eV or less, with 1.5 eV or more for holes, were 0.5 eV too low on average. About a fifth of the library was added after this comparison: most of its magnets, ordered alloys and semimetals, every crystal of over 24 atoms, and those with Pr, Nd or a noble gas. Eleven electron barriers with those metals, seven of them Cr's, were then 0.77 eV off, or 0.43 without Cr on BN, which was 2.2 eV too low. Three more were stopped unfinished.", "properties": {"electron barrier": {"bar": "missed, with an error in a change of substrate of 0.63 eV, against a bar of 0.40 and 1.31 for predicting no change", "least_change_taken_as_resolved": "0.65 eV"}, "hole barrier": {"bar": "missed, with an error in a change of substrate of 0.80 eV, against a bar of 0.40 and 1.71 for predicting no change", "least_change_taken_as_resolved": "0.8 eV"}}, "failed": {"a barrier's change between two metals on one substrate": "an error of 0.44 eV, against a bar of 0.40 and 0.38 for predicting no change", "work of separation": "an error in a change of 1.04 J/m², against a bar of 0.45 and 0.54 for predicting no change"}}, "known_limit": "Against measurements of liquid metals on crystals with a gap, this method's works of separation did worse than predicting no change. They are those of ideal, clean faces, and can be many times the measured ones, above all on diamond, SiC and nitrides.", "warnings": ["Nothing tests how far the two crystals would react in time, or whether this interface could be grown. Other faces, endings or oxygen contents can give very different values."], "substrate": {"formula": "ZnS", "space_group": "P6_3mc", "lattice_lengths_A": [3.796, 3.796, 12.425], "face": "(10-10)", "cells_in_the_ending": 1, "outer_planes_before_relaxing": "ZnS, Zn₂S₂ at 1.1 Å, ZnS at 2.2 Å", "on_the_relaxed_bare_face": "each element's outermost atom lies at a depth of 0.0 Å for S and 0.7 Å for Zn", "hse06_gap_eV": 3.44, "r2scan_rvv10_gap_without_spin_orbit_coupling_eV": 2.73, "spin_orbit_coupling_included": true, "bare_ionisation_energy_eV": 6.83, "bare_electron_affinity_eV": 3.39}, "film": {"formula": "NbTe2", "space_group": "C2/m", "lattice_lengths_A": [14.805, 3.678, 9.427], "face": "(20-1)", "cells_in_the_ending": 1, "outer_planes_before_relaxing": "Te₂, Te at 0.6 Å, Nb₃ at 2.0 Å", "on_the_relaxed_bare_face": "each element's outermost atom lies at a depth of 0.0 Å for Te and 1.9 Å for Nb", "note": "The lattice lengths are the unstrained crystal's, and the bare levels the strained film's.", "bare_work_function_eV": 5.03}, "fit": "4 cells of NbTe₂(20-1) on 3 of ZnS(10-10), with [1-32] along [1-210], in 141.5 Å² and 216 atoms; the film is strained by +1.9% and −3.1% in the plane and +0.7% along its normal", "values": {"electron_barrier_eV": 2.15, "hole_barrier_eV": 1.29, "work_of_separation_J_per_m2": 0.39, "shortest_distance_across_A": 2.77, "interface_dipole_eV": -0.51}, "standard_errors": {}, "definitions": {"electron_barrier_eV": "The substrate's conduction edge less the Fermi level.", "hole_barrier_eV": "The Fermi level less the substrate's valence edge.", "work_of_separation_J_per_m2": "The energy to part the interface into two relaxed slabs, with the film still strained.", "shortest_distance_across_A": "The shortest distance between an atom of the substrate and one of the film.", "interface_dipole_eV": "How far joining raises the film's levels against the substrate's, from where a common vacuum level puts them."}, "search": ["the learned potential PET-MAD, with D3's dispersion, relaxed 32 placings, and has a work of separation of 0.45 J/m² for this one", "ZnS ends, before relaxing and in one cell of its face, in ZnS, Zn₂S₂ at 1.1 Å, ZnS at 2.2 Å", "NbTe₂ ends, before relaxing and in one cell of its face, in Te₂, Te at 0.6 Å, Nb₃ at 2.0 Å", "this ZnS is the 4H polytype, with four planes of anions to a repeat"], "other_endings": [], "bonding": "shortest distance across 2.77 Å (Te–Zn, the film's atom first); contacts within 1.17 times their covalent radii and 0.7 Å of both atoms' shortest: Te–Zn 2.1 per nm² at 2.77–2.78 Å", "structure": {"cell_A": [[-11.388, 0.0, 0.0], [-3.796, -12.425, 0.0], [0.0, 0.0, 44.8]], "symbols": "Zn S Zn Zn S S Zn S Zn S Zn Zn S S Zn S Zn S Zn Zn S S Zn S Zn S Zn Zn S S Zn S Zn S Zn Zn S S Zn S Zn S Zn Zn S S Zn S Zn S Zn Zn S S Zn S Zn S Zn Zn S S Zn S Zn S Zn Zn S S Zn S Zn S Zn Zn S S Zn S Zn S Zn Zn S S Zn S Zn S Zn Zn S S Zn S Zn S Zn Zn S S Zn S Zn S Zn Zn S S Zn S Zn S Zn Zn S S Zn S Zn S Zn Zn S S Zn S Zn S Zn Zn S S Zn S Zn S Zn Zn S S Zn S Te Te Te Nb Nb Nb Te Te Te Te Te Te Nb Nb Nb Te Te Te Te Te Te Nb Nb Nb Te Te Te Te Te Te Nb Nb Nb Te Te Te Te Te Te Nb Nb Nb Te Te Te Te Te Te Nb Nb Nb Te Te Te Te Te Te Nb Nb Nb Te Te Te Te Te Te Nb Nb Nb Te Te Te", "substrate_atoms": 144, "positions_from_the_learned_potential_A": [[-11.39, -9.76, 7.33], [-11.39, -11.8, 6.65], [-9.49, -0.19, 7.71], [-9.49, -6.42, 8.46], [-9.49, -2.47, 7.79], [-9.49, -8.59, 7.88], [-7.59, -2.88, 8.93], [-7.6, -5.4, 9.04], [-9.49, -9.45, 10.16], [-9.49, -11.73, 10.03], [-11.39, -0.02, 11.18], [-11.39, -6.23, 11.25], [-11.39, -2.34, 11.21], [-11.39, -8.56, 11.17], [-9.49, -3.11, 12.29], [-9.49, -5.44, 12.29], [-11.39, -9.32, 13.38], [-11.39, -11.65, 13.38], [-9.49, -0.0, 14.48], [-9.49, -6.22, 14.48], [-9.49, -2.33, 14.48], [-9.49, -8.54, 14.48], [-7.59, -3.11, 15.58], [-7.59, -5.44, 15.58], [-9.49, -9.32, 16.67], [-9.49, -11.65, 16.67], [-11.39, -0.0, 17.77], [-11.39, -6.22, 17.77], [-11.39, -2.33, 17.77], [-11.39, -8.54, 17.77], [-9.49, -3.11, 18.86], [-9.49, -5.44, 18.86], [-11.39, -9.32, 19.96], [-11.39, -11.65, 19.96], [-13.29, -12.41, 21.08], [-9.51, -6.27, 21.03], [-9.52, -2.31, 21.04], [-9.49, -8.58, 21.06], [-7.6, -3.14, 22.02], [-7.61, -5.45, 22.04], [-9.48, -9.25, 23.34], [-9.47, -11.66, 23.35], [-11.37, -0.01, 24.33], [-11.41, -6.38, 24.26], [-11.42, -2.32, 24.32], [-11.38, -8.65, 24.44], [-9.5, -3.37, 24.99], [-9.51, -5.57, 25.26], [-7.59, -9.76, 7.33], [-7.6, -11.8, 6.65], [-5.7, -0.19, 7.71], [-5.7, -6.42, 8.46], [-5.7, -2.47, 7.79], [-5.7, -8.59, 7.88], [-3.8, -2.88, 8.93], [-3.8, -5.4, 9.04], [-5.7, -9.45, 10.16], [-5.7, -11.73, 10.03], [-7.59, -0.02, 11.18], [-7.59, -6.23, 11.25], [-7.59, -2.34, 11.21], [-7.59, -8.56, 11.17], [-5.69, -3.11, 12.29], [-5.69, -5.44, 12.29], [-7.59, -9.32, 13.38], [-7.59, -11.65, 13.38], [-5.69, -0.0, 14.48], [-5.69, -6.22, 14.48], [-5.69, -2.33, 14.48], [-5.69, -8.54, 14.48], [-3.8, -3.11, 15.58], [-3.8, -5.44, 15.58], [-5.69, -9.32, 16.67], [-5.69, -11.65, 16.67], [-7.59, -0.0, 17.77], [-7.59, -6.22, 17.77], [-7.59, -2.33, 17.77], [-7.59, -8.54, 17.77], [-5.69, -3.11, 18.86], [-5.69, -5.44, 18.86], [-7.59, -9.32, 19.96], [-7.59, -11.65, 19.96], [-9.49, -12.4, 21.1], [-5.68, -6.25, 21.04], [-5.67, -2.31, 21.04], [-5.7, -8.57, 21.05], [-3.77, -3.12, 22.11], [-3.78, -5.43, 22.06], [-5.7, -9.22, 23.32], [-5.69, -11.64, 23.35], [-7.59, -0.01, 24.33], [-7.63, -6.38, 24.19], [-7.6, -2.32, 24.22], [-7.59, -8.65, 24.44], [-5.69, -3.35, 24.98], [-5.7, -5.56, 25.13], [-3.8, -9.76, 7.33], [-3.8, -11.8, 6.65], [-1.9, -0.19, 7.71], [-13.29, -6.42, 8.46], [-1.9, -2.47, 7.79], [-13.29, -8.59, 7.88], [-11.39, -2.88, 8.93], [-11.39, -5.4, 9.04], [-13.29, -9.45, 10.16], [-13.29, -11.73, 10.03], [-3.8, -0.02, 11.18], [-3.8, -6.23, 11.25], [-3.8, -2.34, 11.21], [-3.8, -8.56, 11.17], [-1.9, -3.11, 12.29], [-1.9, -5.44, 12.29], [-3.8, -9.32, 13.38], [-3.8, -11.65, 13.38], [-1.9, -0.0, 14.48], [-13.29, -6.22, 14.48], [-1.9, -2.33, 14.48], [-13.29, -8.54, 14.48], [-11.39, -3.11, 15.58], [-11.39, -5.44, 15.58], [-13.29, -9.32, 16.67], [-13.29, -11.65, 16.67], [-3.8, -0.0, 17.77], [-3.8, -6.22, 17.77], [-3.8, -2.33, 17.77], [-3.8, -8.54, 17.77], [-1.9, -3.11, 18.86], [-1.9, -5.44, 18.86], [-3.8, -9.32, 19.96], [-3.8, -11.65, 19.96], [-5.69, -12.39, 21.11], [-13.28, -6.25, 21.03], [-1.9, -2.29, 21.03], [-13.28, -8.57, 21.05], [-11.42, -3.14, 22.1], [-11.39, -5.46, 22.09], [-13.26, -9.24, 23.31], [-13.28, -11.65, 23.31], [-3.79, -0.01, 24.4], [-3.74, -6.35, 24.22], [-3.75, -2.31, 24.34], [-3.78, -8.62, 24.37], [-1.89, -3.29, 25.36], [-1.88, -5.54, 25.32], [-5.63, -6.74, 38.15], [-7.42, -9.77, 38.1], [-11.3, -9.8, 37.62], [-4.1, -7.95, 36.21], [-7.49, -7.69, 36.17], [-8.99, -10.55, 36.09], [-11.27, -11.81, 34.73], [-5.7, -8.74, 34.23], [-9.34, -8.64, 34.17], [-11.34, -9.84, 31.23], [-5.49, -6.54, 31.36], [-7.53, -9.8, 30.77], [-9.74, -10.98, 29.23], [-7.57, -1.24, 29.35], [-7.06, -7.46, 29.43], [-9.4, -8.52, 27.9], [-11.39, -11.74, 27.23], [-5.56, -8.48, 27.41], [-3.73, -9.85, 38.15], [-1.72, -0.45, 38.1], [-5.61, -0.48, 37.62], [-13.59, -11.05, 36.21], [-5.59, -10.8, 36.17], [-3.3, -1.23, 36.09], [-5.58, -2.49, 34.73], [-3.81, -11.85, 34.23], [-7.44, -11.75, 34.17], [-5.72, -0.31, 31.33], [-3.66, -9.8, 31.21], [-1.87, -0.32, 30.84], [-4.16, -1.36, 29.39], [-5.73, -4.28, 29.61], [-5.25, -10.56, 29.15], [-7.54, -11.72, 27.5], [-5.75, -2.44, 27.56], [-3.69, -11.69, 27.19], [-7.52, -3.64, 38.15], [-9.32, -6.66, 38.1], [-13.2, -6.69, 37.62], [-6.0, -4.84, 36.21], [-9.39, -4.59, 36.17], [-10.89, -7.44, 36.09], [-13.17, -8.7, 34.73], [-7.6, -5.64, 34.23], [-11.24, -5.54, 34.17], [-13.26, -6.75, 31.46], [-7.45, -3.25, 31.49], [-9.43, -6.59, 30.87], [-11.69, -7.87, 29.46], [-13.2, -10.78, 29.2], [-9.12, -4.07, 29.59], [-11.31, -5.41, 28.22], [-13.27, -8.55, 27.43], [-7.56, -5.38, 27.78], [-9.42, -0.53, 38.15], [-11.21, -3.55, 38.1], [-3.71, -3.58, 37.62], [-7.9, -1.74, 36.21], [-11.29, -1.48, 36.17], [-1.4, -4.34, 36.09], [-3.68, -5.6, 34.73], [-9.5, -2.53, 34.23], [-1.75, -2.43, 34.17], [-3.83, -3.32, 31.43], [-9.38, -0.27, 31.27], [-11.41, -3.36, 30.99], [-2.25, -4.72, 29.71], [-3.66, -7.74, 29.43], [-11.01, -1.04, 29.29], [-1.85, -2.45, 27.98], [-3.88, -5.49, 27.81], [-9.42, -2.34, 27.52]], "relaxed_positions_A": [[-11.39, -9.76, 7.33], [-11.39, -11.8, 6.65], [-9.49, -0.19, 7.71], [-9.49, -6.42, 8.46], [-9.49, -2.47, 7.79], [-9.49, -8.59, 7.88], [-7.59, -2.88, 8.93], [-7.6, -5.4, 9.04], [-9.49, -9.45, 10.16], [-9.49, -11.73, 10.03], [-11.39, -0.02, 11.18], [-11.39, -6.23, 11.25], [-11.39, -2.34, 11.21], [-11.39, -8.56, 11.17], [-9.49, -3.11, 12.29], [-9.49, -5.44, 12.29], [-11.39, -9.32, 13.38], [-11.39, -11.65, 13.38], [-9.49, -0.0, 14.48], [-9.49, -6.22, 14.48], [-9.49, -2.33, 14.48], [-9.49, -8.54, 14.48], [-7.59, -3.11, 15.58], [-7.59, -5.44, 15.58], [-9.49, -9.32, 16.67], [-9.49, -11.65, 16.67], [-11.39, -0.0, 17.77], [-11.39, -6.22, 17.77], [-11.39, -2.33, 17.77], [-11.39, -8.54, 17.77], [-9.49, -3.11, 18.86], [-9.49, -5.44, 18.86], [-11.39, -9.32, 19.96], [-11.39, -11.65, 19.96], [-13.29, -12.41, 21.07], [-9.51, -6.26, 21.03], [-9.52, -2.31, 21.05], [-9.49, -8.57, 21.06], [-7.6, -3.16, 22.03], [-7.6, -5.46, 22.06], [-9.48, -9.21, 23.33], [-9.49, -11.63, 23.31], [-11.37, -0.05, 24.26], [-11.41, -6.4, 24.28], [-11.44, -2.34, 24.34], [-11.38, -8.67, 24.46], [-9.51, -3.38, 25.0], [-9.5, -5.58, 25.28], [-7.59, -9.76, 7.33], [-7.6, -11.8, 6.65], [-5.7, -0.19, 7.71], [-5.7, -6.42, 8.46], [-5.7, -2.47, 7.79], [-5.7, -8.59, 7.88], [-3.8, -2.88, 8.93], [-3.8, -5.4, 9.04], [-5.7, -9.45, 10.16], [-5.7, -11.73, 10.03], [-7.59, -0.02, 11.18], [-7.59, -6.23, 11.25], [-7.59, -2.34, 11.21], [-7.59, -8.56, 11.17], [-5.69, -3.11, 12.29], [-5.69, -5.44, 12.29], [-7.59, -9.32, 13.38], [-7.59, -11.65, 13.38], [-5.69, -0.0, 14.48], [-5.69, -6.22, 14.48], [-5.69, -2.33, 14.48], [-5.69, -8.54, 14.48], [-3.8, -3.11, 15.58], [-3.8, -5.44, 15.58], [-5.69, -9.32, 16.67], [-5.69, -11.65, 16.67], [-7.59, -0.0, 17.77], [-7.59, -6.22, 17.77], [-7.59, -2.33, 17.77], [-7.59, -8.54, 17.77], [-5.69, -3.11, 18.86], [-5.69, -5.44, 18.86], [-7.59, -9.32, 19.96], [-7.59, -11.65, 19.96], [-9.49, -12.41, 21.06], [-5.69, -6.25, 21.03], [-5.67, -2.31, 21.06], [-5.69, -8.57, 21.06], [-3.77, -3.16, 22.11], [-3.78, -5.46, 22.09], [-5.7, -9.19, 23.32], [-5.67, -11.62, 23.32], [-7.59, -0.03, 24.26], [-7.63, -6.4, 24.21], [-7.61, -2.33, 24.23], [-7.59, -8.66, 24.47], [-5.71, -3.33, 25.02], [-5.69, -5.55, 25.15], [-3.8, -9.76, 7.33], [-3.8, -11.8, 6.65], [-1.9, -0.19, 7.71], [-13.29, -6.42, 8.46], [-1.9, -2.47, 7.79], [-13.29, -8.59, 7.88], [-11.39, -2.88, 8.93], [-11.39, -5.4, 9.04], [-13.29, -9.45, 10.16], [-13.29, -11.73, 10.03], [-3.8, -0.02, 11.18], [-3.8, -6.23, 11.25], [-3.8, -2.34, 11.21], [-3.8, -8.56, 11.17], [-1.9, -3.11, 12.29], [-1.9, -5.44, 12.29], [-3.8, -9.32, 13.38], [-3.8, -11.65, 13.38], [-1.9, -0.0, 14.48], [-13.29, -6.22, 14.48], [-1.9, -2.33, 14.48], [-13.29, -8.54, 14.48], [-11.39, -3.11, 15.58], [-11.39, -5.44, 15.58], [-13.29, -9.32, 16.67], [-13.29, -11.65, 16.67], [-3.8, -0.0, 17.77], [-3.8, -6.22, 17.77], [-3.8, -2.33, 17.77], [-3.8, -8.54, 17.77], [-1.9, -3.11, 18.86], [-1.9, -5.44, 18.86], [-3.8, -9.32, 19.96], [-3.8, -11.65, 19.96], [-5.69, -12.4, 21.07], [-13.27, -6.25, 21.03], [-1.9, -2.3, 21.05], [-13.28, -8.57, 21.05], [-11.42, -3.16, 22.11], [-11.39, -5.47, 22.12], [-13.26, -9.22, 23.31], [-13.28, -11.63, 23.31], [-3.78, -0.09, 24.13], [-3.73, -6.37, 24.24], [-3.75, -2.35, 24.35], [-3.78, -8.64, 24.41], [-1.89, -3.29, 25.43], [-1.87, -5.54, 25.36], [-5.51, -6.7, 38.26], [-7.3, -9.72, 38.22], [-11.18, -9.75, 37.73], [-3.98, -7.91, 36.33], [-7.37, -7.65, 36.28], [-8.87, -10.51, 36.21], [-11.15, -11.77, 34.85], [-5.59, -8.7, 34.35], [-9.23, -8.6, 34.29], [-11.39, -9.78, 31.42], [-5.53, -6.54, 31.42], [-7.57, -9.74, 30.83], [-9.84, -10.9, 29.4], [-7.63, -1.19, 29.44], [-7.11, -7.35, 29.44], [-9.41, -8.49, 28.01], [-11.38, -11.72, 27.31], [-5.57, -8.48, 27.48], [-3.61, -9.81, 38.26], [-1.61, -0.4, 38.22], [-5.49, -0.43, 37.73], [-13.47, -11.01, 36.33], [-5.47, -10.76, 36.28], [-3.18, -1.19, 36.21], [-5.46, -2.45, 34.85], [-3.69, -11.81, 34.35], [-7.33, -11.71, 34.29], [-5.75, -0.29, 31.45], [-3.67, -9.75, 31.32], [-1.9, -0.33, 30.91], [-4.17, -1.5, 29.58], [-5.71, -4.29, 29.66], [-5.24, -10.51, 29.27], [-7.54, -11.7, 27.8], [-5.74, -2.39, 27.63], [-3.69, -11.7, 27.31], [-7.41, -3.59, 38.26], [-9.2, -6.62, 38.22], [-13.08, -6.65, 37.73], [-5.88, -4.8, 36.33], [-9.27, -4.54, 36.28], [-10.77, -7.4, 36.21], [-13.05, -8.66, 34.85], [-7.48, -5.6, 34.35], [-11.12, -5.5, 34.29], [-13.29, -6.7, 31.58], [-7.49, -3.28, 31.54], [-9.47, -6.59, 30.95], [-11.74, -7.83, 29.57], [-13.15, -10.83, 29.33], [-9.12, -4.13, 29.62], [-11.34, -5.41, 28.27], [-13.27, -8.57, 27.51], [-7.53, -5.34, 27.74], [-9.3, -0.49, 38.26], [-11.1, -3.51, 38.22], [-3.59, -3.54, 37.73], [-7.78, -1.69, 36.33], [-11.17, -1.44, 36.28], [-1.28, -4.3, 36.21], [-3.56, -5.55, 34.85], [-9.38, -2.49, 34.35], [-1.63, -2.39, 34.29], [-3.86, -3.39, 31.6], [-9.4, -0.27, 31.41], [-11.41, -3.38, 31.07], [-2.27, -4.69, 29.79], [-3.63, -7.71, 29.5], [-10.98, -1.1, 29.41], [-1.86, -2.43, 28.06], [-3.88, -5.47, 27.85], [-9.42, -2.36, 27.58]], "largest_force_eV_per_A": 0.079}, "run_times": ["structure search with the learned potential PET-MAD and D3 (216 atoms): 519 s on 16 vCPUs (AMD EPYC).", "r²SCAN+rVV10 potentials and edges of a bulk crystal in our DFT code (8 atoms): 7 s on 16 vCPUs (AMD EPYC).", "HSE06 band edges of a bulk crystal in our DFT code (8 atoms): 20 s on 16 vCPUs (Intel Xeon).", "r²SCAN+rVV10 relaxation of a slab in our DFT code, 3 runs (72 to 216 atoms): 186 to 1,909 s each on 16 vCPUs (Intel Xeon).", "r²SCAN+rVV10 single point of a slab in our DFT code, 2 runs (144 to 216 atoms): 181 to 676 s each on 60 vCPUs (Intel Xeon).", "r²SCAN+rVV10 single point of a slab in our DFT code (72 atoms): 106 s on 16 vCPUs (Intel Xeon)."]}